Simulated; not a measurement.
{"material": "I4₁/a NbO₂(100) on P6₃/mmc Al₅C₃N(0001)", "family": "junctions of semiconductors and insulators", "design": {"substrate": "Al5C3N", "film": "NbO2", "fit": 1}, "method": "One abrupt interface between two stoichiometric slabs in vacuum, at 0 K, with the film strained to the substrate. Indices are on the axes of each space group's standard setting. Each crystal was relaxed beforehand in r²SCAN+rVV10 in VASP. The learned potential PET-MAD ranked its faces and endings, and with D3 chose the arrangement, and but for magnetic metals and some other magnets set the film's thinning and inner displacements and each slab's far face, which DFT holds as they are. r²SCAN+rVV10 in our DFT code (PAW, 480 eV, dipole correction) relaxed up to 6 Å on each side of the interface, and the same atoms of each slab alone, for up to three pairs of endings. The values are those of the pair with the highest work of separation less the cost of its two cuts, which is the potential's less what the bare slabs gain in DFT. Band edges are those of the unstrained bulk crystals in HSE06, plus any spin–orbit shift from r²SCAN in VASP, lined up by the atoms' potentials in each slab's middle, and followed to the interface along any field there.", "check_against_measurements": {"summary": "The valence offsets were compared with published measurements on 103 pairs, whatever face was measured, and the conduction offsets on 40, many of them derived from measured gaps. They were 0.91 and 0.93 eV off (root mean square). Half of the valence offsets were within 0.38 eV, but 19 missed by over 1 eV, and the worst by 3.9 eV. Sorted afterwards, those with a face that is said to be made neutral by a partly filled plane, or with a warning of a field, did no better than predicting no change, and those with a gap of over 6 eV were about 1.2 eV off. The work and the dipole are unchecked. About a fifth of the library was added after this comparison: most of its magnets, ordered alloys and semimetals, every crystal of over 24 atoms, and those with Pr, Nd or a noble gas.", "properties": {"valence offset": {"bar": "missed, with a mean error in a change of 0.92 eV, against a bar of 0.35 and 1.76 for predicting no change", "least_change_taken_as_resolved": "0.95 eV"}, "conduction offset": {"bar": "missed, with a mean error in a change of 0.70 eV, against a bar of 0.35 and 1.42 for predicting no change", "least_change_taken_as_resolved": "0.95 eV"}}}, "known_limit": "Our DFT code often warns that a k-mesh, which is shifted off Γ, lacks the crystal's symmetry. For 107 bulk crystals with that warning, the HSE06 gaps were within 0.1 eV of VASP's. Its effect on the slabs is untested.", "warnings": ["Only those faces of NbO₂ that have small cells were tried, so it may have one of lower energy.", "Nothing tests how far the two crystals would react in time, or whether this interface could be grown. Other faces, endings or oxygen contents can give very different values."], "caution": "Some of these results are doubtful; see the notes after them.", "substrate": {"formula": "Al5C3N", "space_group": "P6_3/mmc", "lattice_lengths_A": [3.322, 3.322, 20.757], "face": "(0001)", "cells_in_the_ending": 1, "outer_planes_before_relaxing": "AlC, Al at 2.2 Å", "on_the_relaxed_bare_face": "each element's outermost atom lies at a depth of 0.0 Å for Al, 0.2 Å for C and 8.4 Å for N", "hse06_gap_eV": 2.3, "r2scan_rvv10_gap_without_spin_orbit_coupling_eV": 1.8, "spin_orbit_coupling_included": false, "bare_ionisation_energy_eV": 4.83, "bare_electron_affinity_eV": 2.53}, "film": {"formula": "NbO2", "space_group": "I4_1/a", "lattice_lengths_A": [13.685, 13.685, 5.986], "face": "(100)", "cells_in_the_ending": 1, "outer_planes_before_relaxing": "O₄, Nb₈O₈ at 1.5 Å, O₄ at 3.0 Å", "on_the_relaxed_bare_face": "each element's outermost atom lies at a depth of 0.0 Å for O and 1.1 Å for Nb", "note": "The lattice lengths are the unstrained crystal's, and the bare levels the strained film's.", "hse06_gap_eV": 1.52, "r2scan_rvv10_gap_without_spin_orbit_coupling_eV": 0.72, "spin_orbit_coupling_included": true, "bare_ionisation_energy_eV": 5.17, "bare_electron_affinity_eV": 3.65}, "fit": "1 cell of NbO₂(100) on 8 of Al₅C₃N(0001), with [001] along [1-100], in 76.5 Å² and 336 atoms; the film is strained by −2.9% and −3.9% in the plane and +2.4% along its normal", "values": {"valence_offset_eV": -0.52, "conduction_offset_eV": -1.3, "work_of_separation_J_per_m2": 0.94, "shortest_distance_across_A": 1.88, "interface_dipole_eV": -0.18, "alignment": "staggered (type II), with the lower conduction edge in NbO₂ and the higher valence edge in Al₅C₃N"}, "standard_errors": {}, "definitions": {"valence_offset_eV": "The film's valence edge less the substrate's.", "conduction_offset_eV": "The film's conduction edge less the substrate's.", "work_of_separation_J_per_m2": "The energy to part the interface into two relaxed slabs, with the film still strained.", "shortest_distance_across_A": "The shortest distance between an atom of the substrate and one of the film.", "interface_dipole_eV": "How far joining raises the film's levels against the substrate's, from where a common vacuum level puts them."}, "search": ["the learned potential PET-MAD, with D3's dispersion, relaxed 64 placings of 4 pairs of endings, and has a work of separation of 0.89 J/m² for this one", "Al₅C₃N ends, before relaxing and in one cell of its face, in AlC, Al at 2.2 Å", "NbO₂ ends, before relaxing and in one cell of its face, in O₄, Nb₈O₈ at 1.5 Å, O₄ at 3.0 Å"], "other_endings": ["in the same DFT with Al₅C₃N ending in AlN, AlC at 2.1 Å, which ranks 0.13 J/m² behind: valence offset −0.71 eV, conduction offset −1.49 eV, dipole −0.81 eV and work of separation 0.81 J/m², with a bare ionisation energy of 5.27 eV for Al₅C₃N and O–Al nearest across (its joined cell's furthest atom, of O, moved 0.56 Å; less sure, for a field in a slab, charge in r²SCAN's own bands and states deep in a bare slab's gap)", "in the same DFT with NbO₂ ending in another arrangement of the same planes, which ranks 0.19 J/m² behind: valence offset −0.09 eV, conduction offset −0.88 eV, dipole +0.61 eV and work of separation 0.91 J/m², with a bare ionisation energy of 5.53 eV for NbO₂ and O–Al nearest across (its joined cell's furthest atom, of Nb, moved 0.94 Å; less sure, for next to no gap in the joined cell and states deep in a bare slab's gap)"], "bonding": "shortest distance across 1.88 Å (O–Al, the film's atom first); contacts within 1.17 times their covalent radii and 0.7 Å of both atoms' shortest: O–Al 5.2 per nm² at 1.88–1.89 Å", "structure": {"cell_A": [[0.0, 5.754, 0.0], [-13.289, 0.0, 0.0], [0.0, 0.0, 64.0]], "symbols": "Al N Al C Al C Al C Al Al N Al C Al C Al C Al Al N Al C Al C Al C Al Al N Al C Al C Al C Al Al N Al C Al C Al C Al Al N Al C Al C Al C Al Al N Al C Al C Al C Al Al N Al C Al C Al C Al Al N Al C Al C Al C Al Al N Al C Al C Al C Al Al N Al C Al C Al C Al Al N Al C Al C Al C Al Al N Al C Al C Al C Al Al N Al C Al C Al C Al Al N Al C Al C Al C Al Al N Al C Al C Al C Al O O O O Nb Nb O O Nb Nb O O Nb Nb O O O O Nb Nb O O O O O O O O Nb Nb O O O O Nb Nb O O Nb Nb O O Nb Nb O O O O O O O O Nb Nb O O Nb Nb O O Nb Nb O O O O Nb Nb O O O O O O O O Nb Nb O O O O Nb Nb O O Nb Nb O O Nb Nb O O O O O O O O Nb Nb Nb Nb O O O O Nb Nb O O O O Nb Nb O O O O O O O O Nb Nb O O O O Nb Nb O O Nb Nb O O Nb Nb O O O O O O O O Nb Nb O O Nb Nb O O Nb Nb O O O O Nb Nb O O O O O O O O Nb Nb O O O O Nb Nb O O Nb Nb O O Nb Nb O O O O", "substrate_atoms": 144, "positions_from_the_learned_potential_A": [[-8.3, 0.96, 7.92], [-9.96, 5.75, 7.78], [-9.97, 5.75, 9.81], [-8.3, 0.96, 10.13], [-8.31, 0.96, 12.04], [-9.97, -0.0, 13.03], [-9.97, 1.92, 14.02], [-9.97, 1.92, 15.94], [-9.97, -0.0, 16.23], [-9.97, 1.92, 18.22], [-9.97, -0.0, 18.22], [-9.97, -0.0, 20.21], [-9.97, 1.92, 20.5], [-9.95, 1.91, 22.43], [-9.96, 5.75, 23.4], [-8.26, 0.94, 24.45], [-8.27, 0.95, 26.41], [-9.96, 0.01, 26.55], [-9.97, 3.83, 7.92], [-11.63, 2.87, 7.78], [-11.63, 2.87, 9.81], [-9.96, 3.83, 10.13], [-9.97, 3.84, 12.04], [-11.63, 2.88, 13.03], [-11.63, 4.8, 14.02], [-11.63, 4.8, 15.94], [-11.63, 2.88, 16.23], [-11.63, 4.8, 18.22], [-11.63, 2.88, 18.22], [-11.63, 2.88, 20.21], [-11.63, 4.8, 20.5], [-11.62, 4.8, 22.42], [-11.63, 2.89, 23.37], [-10.02, 3.81, 24.44], [-10.01, 3.83, 26.38], [-11.69, 2.86, 26.86], [-4.98, 0.96, 7.92], [-6.64, 5.75, 7.78], [-6.64, 5.75, 9.81], [-4.98, 0.96, 10.13], [-4.98, 0.96, 12.04], [-6.64, 0.0, 13.03], [-6.64, 1.92, 14.02], [-6.64, 1.92, 15.94], [-6.64, 0.0, 16.23], [-6.64, 1.92, 18.22], [-6.64, 0.0, 18.22], [-6.64, 0.0, 20.21], [-6.64, 1.92, 20.5], [-6.66, 1.92, 22.42], [-6.65, 0.01, 23.38], [-5.0, 0.99, 24.39], [-4.96, 0.99, 26.28], [-6.57, 5.74, 26.81], [-6.64, 3.83, 7.92], [-8.3, 2.87, 7.78], [-8.3, 2.87, 9.81], [-6.64, 3.83, 10.13], [-6.64, 3.84, 12.04], [-8.31, 2.88, 13.03], [-8.31, 4.8, 14.02], [-8.31, 4.8, 15.94], [-8.31, 2.88, 16.23], [-8.31, 4.8, 18.22], [-8.31, 2.88, 18.22], [-8.31, 2.88, 20.21], [-8.31, 4.8, 20.5], [-8.32, 4.8, 22.43], [-8.31, 2.87, 23.41], [-6.62, 3.85, 24.4], [-6.66, 3.86, 26.29], [-8.31, 2.9, 26.56], [-1.66, 0.96, 7.92], [-3.32, 5.75, 7.78], [-3.32, 5.75, 9.81], [-1.66, 0.96, 10.13], [-1.66, 0.96, 12.04], [-3.32, -0.0, 13.03], [-3.32, 1.92, 14.02], [-3.32, 1.92, 15.94], [-3.32, -0.0, 16.23], [-3.32, 1.92, 18.22], [-3.32, -0.0, 18.22], [-3.32, -0.0, 20.21], [-3.32, 1.92, 20.5], [-3.3, 1.91, 22.43], [-3.31, 5.75, 23.4], [-1.61, 0.94, 24.45], [-1.62, 0.95, 26.41], [-3.32, 0.02, 26.55], [-3.32, 3.83, 7.92], [-4.98, 2.87, 7.78], [-4.98, 2.87, 9.81], [-3.32, 3.83, 10.13], [-3.32, 3.84, 12.04], [-4.98, 2.88, 13.03], [-4.98, 4.8, 14.02], [-4.98, 4.8, 15.94], [-4.98, 2.88, 16.23], [-4.98, 4.8, 18.22], [-4.98, 2.88, 18.22], [-4.98, 2.88, 20.21], [-4.98, 4.8, 20.5], [-4.97, 4.8, 22.42], [-4.98, 2.89, 23.36], [-3.37, 3.81, 24.44], [-3.36, 3.83, 26.38], [-5.05, 2.87, 26.86], [-11.63, 0.96, 7.92], [-13.29, 5.75, 7.78], [-13.29, 5.75, 9.81], [-11.63, 0.96, 10.13], [-11.63, 0.96, 12.04], [0.0, 0.0, 13.03], [-0.0, 1.92, 14.02], [-0.0, 1.92, 15.94], [0.0, 0.0, 16.23], [-0.0, 1.92, 18.22], [0.0, 0.0, 18.22], [0.0, 0.0, 20.21], [-0.0, 1.92, 20.5], [-0.01, 1.92, 22.42], [-0.0, 0.01, 23.38], [-11.64, 0.99, 24.39], [-11.6, 0.99, 26.28], [-13.21, 5.74, 26.81], [-13.29, 3.83, 7.92], [-1.66, 2.87, 7.78], [-1.66, 2.87, 9.81], [-13.29, 3.83, 10.13], [-13.29, 3.84, 12.04], [-1.66, 2.88, 13.03], [-1.66, 4.8, 14.02], [-1.66, 4.8, 15.94], [-1.66, 2.88, 16.23], [-1.66, 4.8, 18.22], [-1.66, 2.88, 18.22], [-1.66, 2.88, 20.21], [-1.66, 4.8, 20.5], [-1.67, 4.8, 22.43], [-1.67, 2.87, 23.41], [-13.27, 3.85, 24.4], [-0.01, 3.86, 26.29], [-1.67, 2.9, 26.56], [-2.34, 2.84, 56.21], [-8.99, 2.8, 56.22], [-2.35, 5.66, 56.2], [-9.0, 5.74, 56.21], [-12.37, 2.82, 54.52], [-5.73, 2.81, 54.52], [-11.12, 1.34, 55.18], [-4.48, 4.28, 55.18], [-2.48, 4.23, 54.9], [-9.12, 1.41, 54.9], [-7.07, 4.29, 54.88], [-0.43, 1.33, 54.88], [-2.45, 1.38, 55.03], [-9.1, 4.27, 55.05], [-7.09, 1.34, 54.86], [-0.45, 4.28, 54.86], [-11.13, 4.28, 55.21], [-4.48, 1.35, 55.21], [-5.71, 5.7, 54.38], [-12.35, 5.67, 54.38], [-2.52, 5.72, 53.48], [-9.16, 5.67, 53.49], [-2.49, 2.78, 53.49], [-9.14, 2.85, 53.5], [-12.23, 2.8, 52.68], [-5.58, 2.83, 52.69], [-12.23, 5.69, 52.57], [-5.58, 5.71, 52.57], [-9.0, 5.55, 51.45], [-2.35, 0.09, 51.45], [-3.86, 1.35, 51.28], [-10.51, 4.29, 51.3], [-7.46, 4.31, 51.44], [-0.81, 1.32, 51.42], [-12.43, 4.1, 51.08], [-5.79, 1.54, 51.08], [-7.68, 1.38, 51.49], [-1.03, 4.27, 51.49], [-12.19, 1.52, 51.06], [-5.55, 4.12, 51.07], [-3.64, 4.26, 51.35], [-10.28, 1.38, 51.36], [-2.33, 2.69, 51.18], [-8.98, 2.95, 51.17], [-12.29, 5.68, 49.71], [-5.69, 5.71, 49.72], [-12.31, 2.8, 49.58], [-5.65, 2.84, 49.59], [-8.98, 5.72, 49.36], [-2.34, 5.68, 49.36], [-9.01, 2.84, 49.23], [-2.33, 2.82, 49.23], [-5.69, 0.11, 47.76], [-12.3, 5.56, 47.76], [-4.37, 4.26, 47.71], [-11.0, 1.43, 47.69], [-9.1, 1.24, 47.81], [-2.47, 4.41, 47.82], [-0.33, 1.41, 47.69], [-6.98, 4.23, 47.7], [-8.88, 4.43, 47.81], [-2.22, 1.22, 47.82], [-0.53, 4.2, 47.69], [-7.18, 1.5, 47.7], [-4.16, 1.45, 47.72], [-10.8, 4.18, 47.7], [-12.32, 2.96, 47.45], [-5.66, 2.72, 47.45], [-8.99, 2.83, 46.37], [-2.35, 2.83, 46.37], [-8.98, 5.73, 46.2], [-2.37, 5.68, 46.21], [-5.67, 5.66, 45.74], [-12.28, 5.72, 45.73], [-5.66, 2.81, 45.57], [-12.31, 2.82, 45.56], [-2.32, 2.69, 44.48], [-8.98, 2.93, 44.48], [-10.49, 4.17, 44.23], [-3.84, 1.48, 44.25], [-0.83, 1.42, 44.25], [-7.47, 4.15, 44.24], [-5.77, 1.21, 44.12], [-12.43, 4.43, 44.12], [-1.03, 4.24, 44.25], [-7.66, 1.39, 44.25], [-5.54, 4.41, 44.12], [-12.18, 1.24, 44.12], [-10.28, 1.38, 44.24], [-3.65, 4.21, 44.25], [-8.97, 5.53, 44.18], [-2.36, 0.08, 44.18], [-5.65, 2.81, 42.71], [-12.33, 2.83, 42.71], [-5.66, 5.68, 42.58], [-12.3, 5.71, 42.58], [-2.34, 2.84, 42.36], [-8.98, 2.8, 42.35], [-2.36, 5.72, 42.23], [-8.98, 5.7, 42.23], [-12.34, 2.99, 40.75], [-5.65, 2.69, 40.76], [-2.46, 4.11, 40.81], [-9.11, 1.53, 40.81], [-11.01, 1.38, 40.71], [-4.35, 4.3, 40.68], [-6.97, 4.29, 40.68], [-0.34, 1.36, 40.7], [-2.23, 1.55, 40.81], [-8.86, 4.09, 40.81], [-7.17, 1.32, 40.69], [-0.53, 4.38, 40.7], [-10.8, 4.33, 40.71], [-4.16, 1.3, 40.69], [-5.67, 0.08, 40.45], [-12.3, 5.59, 40.45], [-2.34, 5.71, 39.37], [-8.99, 5.7, 39.37], [-2.33, 2.85, 39.2], [-9.02, 2.8, 39.21], [-12.31, 2.79, 38.73], [-5.64, 2.84, 38.73], [-12.3, 5.69, 38.57], [-5.66, 5.7, 38.56], [-8.97, 5.56, 37.48], [-2.34, 0.05, 37.48], [-3.85, 1.3, 37.23], [-10.49, 4.35, 37.25], [-7.48, 4.3, 37.25], [-0.82, 1.28, 37.24], [-12.41, 4.09, 37.12], [-5.78, 1.55, 37.12], [-7.68, 1.36, 37.25], [-1.02, 4.27, 37.24], [-12.18, 1.53, 37.12], [-5.53, 4.11, 37.12], [-3.63, 4.26, 37.23], [-10.29, 1.33, 37.25], [-2.32, 2.65, 37.18], [-9.01, 2.96, 37.17], [-12.29, 5.68, 35.71], [-5.69, 5.71, 35.71], [-12.31, 2.8, 35.58], [-5.65, 2.84, 35.58], [-8.98, 5.72, 35.35], [-2.34, 5.68, 35.35], [-9.01, 2.84, 35.22], [-2.33, 2.82, 35.22], [-5.71, 0.08, 33.72], [-12.34, 5.56, 33.71], [-4.36, 4.27, 33.67], [-11.0, 1.38, 33.66], [-9.09, 1.25, 33.87], [-2.45, 4.4, 33.87], [-0.33, 1.42, 33.51], [-6.98, 4.21, 33.51], [-8.87, 4.43, 33.86], [-2.23, 1.23, 33.86], [-0.54, 4.15, 33.54], [-7.19, 1.51, 33.54], [-4.16, 1.4, 33.71], [-10.8, 4.23, 33.69], [-12.28, 2.95, 33.41], [-5.63, 2.7, 33.41], [-9.09, 2.84, 32.38], [-2.46, 2.81, 32.38], [-9.04, 5.72, 32.24], [-2.4, 5.68, 32.24], [-5.55, 5.71, 31.63], [-12.18, 5.7, 31.63], [-5.43, 2.82, 31.47], [-12.08, 2.82, 31.47], [-2.27, 2.79, 30.56], [-8.92, 2.83, 30.56], [-10.12, 4.24, 29.74], [-3.47, 1.41, 29.7], [-0.85, 1.49, 30.16], [-7.51, 4.16, 30.15], [-5.47, 1.27, 30.01], [-12.12, 4.37, 30.02], [-0.88, 4.16, 30.17], [-7.51, 1.48, 30.17], [-5.45, 4.39, 30.03], [-12.09, 1.25, 30.02], [-10.1, 1.41, 29.73], [-3.46, 4.23, 29.78], [-8.84, 5.69, 30.38], [-2.2, 5.73, 30.38], [-5.45, 2.84, 28.72], [-12.09, 2.82, 28.72], [-6.02, 5.69, 28.64], [-12.67, 5.69, 28.64]], "relaxed_positions_A": [[-8.3, 0.96, 7.92], [-9.96, 5.75, 7.78], [-9.97, 5.75, 9.81], [-8.3, 0.96, 10.13], [-8.31, 0.96, 12.04], [-9.97, 0.0, 13.03], [-9.97, 1.92, 14.02], [-9.97, 1.92, 15.94], [-9.97, 0.0, 16.23], [-9.97, 1.92, 18.22], [-9.97, 0.0, 18.22], [-9.97, 0.0, 20.21], [-9.97, 1.92, 20.5], [-9.95, 1.92, 22.43], [-9.96, 5.74, 23.43], [-8.26, 0.93, 24.44], [-8.27, 0.95, 26.41], [-9.97, 0.01, 26.56], [-9.97, 3.83, 7.92], [-11.63, 2.87, 7.78], [-11.63, 2.87, 9.81], [-9.96, 3.83, 10.13], [-9.97, 3.84, 12.04], [-11.63, 2.88, 13.03], [-11.63, 4.8, 14.02], [-11.63, 4.8, 15.94], [-11.63, 2.88, 16.23], [-11.63, 4.8, 18.22], [-11.63, 2.88, 18.22], [-11.63, 2.88, 20.21], [-11.63, 4.8, 20.5], [-11.62, 4.79, 22.42], [-11.63, 2.88, 23.39], [-10.01, 3.81, 24.44], [-10.0, 3.82, 26.4], [-11.69, 2.87, 26.91], [-4.98, 0.96, 7.92], [-6.64, 5.75, 7.78], [-6.64, 5.75, 9.81], [-4.98, 0.96, 10.13], [-4.98, 0.96, 12.04], [-6.64, 0.0, 13.03], [-6.64, 1.92, 14.02], [-6.64, 1.92, 15.94], [-6.64, 0.0, 16.23], [-6.64, 1.92, 18.22], [-6.64, 0.0, 18.22], [-6.64, 0.0, 20.21], [-6.64, 1.92, 20.5], [-6.65, 1.92, 22.42], [-6.64, 0.01, 23.39], [-5.0, 0.99, 24.39], [-4.96, 1.01, 26.29], [-6.57, 5.75, 26.84], [-6.64, 3.83, 7.92], [-8.3, 2.87, 7.78], [-8.3, 2.87, 9.81], [-6.64, 3.83, 10.13], [-6.64, 3.84, 12.04], [-8.31, 2.88, 13.03], [-8.31, 4.8, 14.02], [-8.31, 4.8, 15.94], [-8.31, 2.88, 16.23], [-8.31, 4.8, 18.22], [-8.31, 2.88, 18.22], [-8.31, 2.88, 20.21], [-8.31, 4.8, 20.5], [-8.32, 4.79, 22.43], [-8.31, 2.86, 23.43], [-6.62, 3.85, 24.39], [-6.65, 3.86, 26.3], [-8.3, 2.89, 26.57], [-1.66, 0.96, 7.92], [-3.32, 5.75, 7.78], [-3.32, 5.75, 9.81], [-1.66, 0.96, 10.13], [-1.66, 0.96, 12.04], [-3.32, 0.0, 13.03], [-3.32, 1.92, 14.02], [-3.32, 1.92, 15.94], [-3.32, 0.0, 16.23], [-3.32, 1.92, 18.22], [-3.32, 0.0, 18.22], [-3.32, 0.0, 20.21], [-3.32, 1.92, 20.5], [-3.31, 1.92, 22.43], [-3.31, 5.75, 23.43], [-1.62, 0.94, 24.44], [-1.62, 0.95, 26.42], [-3.33, 0.02, 26.56], [-3.32, 3.83, 7.92], [-4.98, 2.87, 7.78], [-4.98, 2.87, 9.81], [-3.32, 3.83, 10.13], [-3.32, 3.84, 12.04], [-4.98, 2.88, 13.03], [-4.98, 4.8, 14.02], [-4.98, 4.8, 15.94], [-4.98, 2.88, 16.23], [-4.98, 4.8, 18.22], [-4.98, 2.88, 18.22], [-4.98, 2.88, 20.21], [-4.98, 4.8, 20.5], [-4.97, 4.8, 22.42], [-4.98, 2.89, 23.38], [-3.37, 3.81, 24.44], [-3.36, 3.84, 26.4], [-5.05, 2.88, 26.91], [-11.63, 0.96, 7.92], [-13.29, 5.75, 7.78], [-13.29, 5.75, 9.81], [-11.63, 0.96, 10.13], [-11.63, 0.96, 12.04], [0.0, 0.0, 13.03], [0.0, 1.92, 14.02], [0.0, 1.92, 15.94], [0.0, 0.0, 16.23], [0.0, 1.92, 18.22], [0.0, 0.0, 18.22], [0.0, 0.0, 20.21], [0.0, 1.92, 20.5], [-0.01, 1.92, 22.42], [0.0, 0.01, 23.39], [-11.64, 0.99, 24.39], [-11.6, 0.99, 26.3], [-13.22, 5.75, 26.84], [-13.29, 3.83, 7.92], [-1.66, 2.87, 7.78], [-1.66, 2.87, 9.81], [-13.29, 3.83, 10.13], [-13.29, 3.84, 12.04], [-1.66, 2.88, 13.03], [-1.66, 4.8, 14.02], [-1.66, 4.8, 15.94], [-1.66, 2.88, 16.23], [-1.66, 4.8, 18.22], [-1.66, 2.88, 18.22], [-1.66, 2.88, 20.21], [-1.66, 4.8, 20.5], [-1.67, 4.8, 22.43], [-1.67, 2.87, 23.43], [-13.26, 3.85, 24.4], [-0.0, 3.86, 26.3], [-1.66, 2.9, 26.57], [-2.36, 2.85, 56.28], [-9.01, 2.82, 56.28], [-2.37, 5.68, 56.26], [-9.02, 5.75, 56.27], [-12.39, 2.83, 54.58], [-5.74, 2.82, 54.58], [-11.14, 1.36, 55.24], [-4.5, 4.3, 55.24], [-2.5, 4.25, 54.96], [-9.14, 1.43, 54.96], [-7.09, 4.31, 54.94], [-0.45, 1.35, 54.94], [-2.47, 1.39, 55.1], [-9.12, 4.28, 55.11], [-7.11, 1.36, 54.92], [-0.46, 4.3, 54.92], [-11.14, 4.29, 55.27], [-4.5, 1.36, 55.27], [-5.73, 5.72, 54.44], [-12.37, 5.69, 54.44], [-2.54, 5.73, 53.55], [-9.18, 5.69, 53.55], [-2.5, 2.8, 53.55], [-9.15, 2.87, 53.56], [-12.25, 2.82, 52.74], [-5.6, 2.85, 52.75], [-12.24, 5.71, 52.63], [-5.6, 5.72, 52.63], [-9.01, 5.56, 51.51], [-2.37, 0.11, 51.51], [-3.88, 1.36, 51.34], [-10.52, 4.3, 51.36], [-7.48, 4.32, 51.5], [-0.83, 1.34, 51.48], [-12.45, 4.12, 51.14], [-5.81, 1.55, 51.14], [-7.7, 1.39, 51.55], [-1.05, 4.28, 51.55], [-12.21, 1.53, 51.13], [-5.57, 4.14, 51.13], [-3.66, 4.27, 51.41], [-10.3, 1.4, 51.42], [-2.35, 2.7, 51.24], [-8.99, 2.96, 51.23], [-12.31, 5.7, 49.77], [-5.71, 5.72, 49.78], [-12.32, 2.81, 49.64], [-5.67, 2.85, 49.65], [-9.0, 5.74, 49.42], [-2.36, 5.7, 49.42], [-9.03, 2.86, 49.29], [-2.35, 2.83, 49.29], [-5.71, 0.12, 47.82], [-12.32, 5.58, 47.82], [-4.39, 4.27, 47.77], [-11.02, 1.44, 47.75], [-9.12, 1.25, 47.87], [-2.49, 4.43, 47.88], [-0.35, 1.43, 47.75], [-7.0, 4.25, 47.76], [-8.9, 4.45, 47.88], [-2.24, 1.23, 47.88], [-0.55, 4.21, 47.75], [-7.19, 1.52, 47.76], [-4.18, 1.47, 47.78], [-10.82, 4.19, 47.76], [-12.34, 2.97, 47.51], [-5.67, 2.73, 47.51], [-9.01, 2.85, 46.43], [-2.37, 2.84, 46.43], [-9.0, 5.74, 46.26], [-2.39, 5.69, 46.27], [-5.69, 5.68, 45.8], [-12.3, 5.74, 45.79], [-5.68, 2.83, 45.63], [-12.32, 2.84, 45.62], [-2.34, 2.7, 44.55], [-9.0, 2.94, 44.54], [-10.51, 4.19, 44.29], [-3.86, 1.49, 44.31], [-0.85, 1.44, 44.31], [-7.49, 4.17, 44.3], [-5.79, 1.23, 44.18], [-12.44, 4.45, 44.18], [-1.05, 4.26, 44.31], [-7.68, 1.41, 44.31], [-5.56, 4.42, 44.18], [-12.19, 1.25, 44.18], [-10.3, 1.4, 44.3], [-3.66, 4.23, 44.31], [-8.98, 5.54, 44.24], [-2.38, 0.1, 44.24], [-5.66, 2.82, 42.77], [-12.35, 2.84, 42.77], [-5.68, 5.69, 42.64], [-12.32, 5.73, 42.64], [-2.36, 2.86, 42.42], [-9.0, 2.82, 42.41], [-2.38, 5.73, 42.29], [-9.0, 5.71, 42.29], [-12.36, 3.0, 40.82], [-5.67, 2.7, 40.82], [-2.48, 4.13, 40.87], [-9.13, 1.55, 40.87], [-11.03, 1.4, 40.77], [-4.37, 4.32, 40.74], [-6.99, 4.3, 40.74], [-0.36, 1.37, 40.76], [-2.25, 1.57, 40.87], [-8.88, 4.11, 40.87], [-7.19, 1.34, 40.75], [-0.55, 4.39, 40.76], [-10.82, 4.34, 40.78], [-4.18, 1.32, 40.75], [-5.69, 0.1, 40.51], [-12.32, 5.61, 40.51], [-2.36, 5.73, 39.43], [-9.01, 5.72, 39.43], [-2.35, 2.87, 39.26], [-9.03, 2.82, 39.27], [-12.33, 2.8, 38.79], [-5.65, 2.86, 38.79], [-12.32, 5.71, 38.63], [-5.68, 5.71, 38.62], [-8.99, 5.58, 37.54], [-2.36, 0.07, 37.54], [-3.87, 1.31, 37.29], [-10.51, 4.37, 37.31], [-7.5, 4.31, 37.31], [-0.84, 1.29, 37.3], [-12.43, 4.11, 37.18], [-5.8, 1.57, 37.18], [-7.69, 1.38, 37.31], [-1.04, 4.28, 37.3], [-12.2, 1.55, 37.18], [-5.55, 4.13, 37.18], [-3.65, 4.28, 37.3], [-10.31, 1.35, 37.31], [-2.34, 2.66, 37.24], [-9.03, 2.97, 37.23], [-12.31, 5.7, 35.77], [-5.71, 5.72, 35.77], [-12.32, 2.81, 35.64], [-5.67, 2.85, 35.64], [-9.0, 5.74, 35.41], [-2.36, 5.7, 35.41], [-9.03, 2.86, 35.28], [-2.35, 2.83, 35.28], [-5.73, 0.1, 33.8], [-12.31, 5.57, 33.8], [-4.38, 4.3, 33.73], [-11.01, 1.42, 33.74], [-9.11, 1.27, 33.9], [-2.47, 4.4, 33.92], [-0.36, 1.4, 33.64], [-7.01, 4.23, 33.66], [-8.91, 4.44, 33.9], [-2.26, 1.24, 33.92], [-0.55, 4.21, 33.63], [-7.2, 1.55, 33.7], [-4.19, 1.43, 33.75], [-10.81, 4.17, 33.73], [-12.33, 2.95, 33.48], [-5.66, 2.73, 33.48], [-9.06, 2.84, 32.38], [-2.44, 2.83, 32.41], [-9.02, 5.75, 32.27], [-2.4, 5.69, 32.28], [-5.67, 5.75, 31.68], [-12.25, 5.68, 31.68], [-5.53, 2.88, 31.53], [-12.17, 2.8, 31.53], [-2.33, 2.76, 30.58], [-8.97, 2.92, 30.56], [-10.25, 4.32, 29.83], [-3.6, 1.37, 29.81], [-0.88, 1.52, 30.1], [-7.54, 4.17, 30.04], [-5.62, 1.33, 30.05], [-12.27, 4.34, 30.06], [-0.99, 4.22, 30.17], [-7.63, 1.46, 30.16], [-5.5, 4.44, 30.07], [-12.14, 1.23, 30.07], [-10.16, 1.36, 29.9], [-3.53, 4.32, 29.93], [-8.88, 5.61, 30.42], [-2.24, 5.82, 30.44], [-5.41, 2.86, 28.75], [-12.06, 2.82, 28.75], [-6.05, 5.73, 28.65], [-12.72, 5.69, 28.66]], "largest_force_eV_per_A": 0.042}, "notes_on_the_results": {"warnings": ["In the slab of NbO₂, the elements' potentials have shifted from the bulk's by amounts that differ by 0.45 eV, and their mean places its edges.", "Alone, the slab of NbO₂ has states deep in its gap, as a face that isn't fully reconstructed does. Its bare levels, the dipole and the work may therefore be far from a real surface's, and so may the line-up where the crystals hardly bond."]}, "run_times": ["structure search with the learned potential PET-MAD and D3 (336 atoms): 1,445 s on 16 vCPUs (AMD EPYC).", "r²SCAN+rVV10 potentials and edges of a bulk crystal in our DFT code, 2 runs (18 to 48 atoms): 10 to 22 s each on 16 vCPUs (AMD EPYC).", "HSE06 band edges of a bulk crystal in our DFT code (18 atoms): 8 s on 16 vCPUs (AMD EPYC).", "HSE06 band edges of a bulk crystal in our DFT code (48 atoms): 22 s on 60 vCPUs (AMD EPYC).", "r²SCAN+rVV10 relaxation of a slab in our DFT code, 10 runs (144 to 336 atoms): 140 to 4,486 s each on 16 vCPUs (Intel Xeon).", "r²SCAN+rVV10 single point of a slab in our DFT code, 7 runs (144 to 336 atoms): 69 to 1,121 s each on 16 vCPUs (AMD EPYC, Intel Xeon)."]}